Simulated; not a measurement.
{"formula": "Zn3Ga2Cr12S24", "space_group": "I-4m2", "property": "effective masses", "method": {"name": "r²SCAN without spin–orbit coupling or phonons, as the bare bands' conductivity masses, averaged over each edge's carriers at 300 K", "program": "The DFT code and BoltzTraP2 26.3.1", "known_error": "We have no test on magnets or on bands as narrow as its holes', whose masses depend strongly on the functional, and whose real carriers often hop as small polarons."}, "notes": ["A carrier's mass is the harmonic mean over directions.", "The distance to the next band is the least at one k-point, among the states within 0.1 eV of the edge.", "A density-of-states mass is that of one band with both spins which would hold as many carriers.", "The moments are held in their order, which a real crystal may have lost at 300 K. Another order, even of nearly the same energy, can halve or double a heavy mass.", "Values are capped at 50 mₑ. A heavier mass is only rough, and the interpolation's noise can make it far too light.", "The calculated cell is nearly 3 copies of a smaller one. That folds the bands, so the next band can be the same one, brought from another wavevector.", "The remaining notes are on the crystal's structure and ground state.", "r²SCAN can choose the wrong magnetic order, or give one to a crystal that really has none."], "caution": "Some of these results are doubtful; see the notes after them.", "values": {"electron_mass_mₑ": 0.49, "electron_masses_by_direction_mₑ": {"in the ab plane": 0.41, "along c": 0.78}, "electron_density_of_states_mass_mₑ": 0.3, "effective_density_of_conduction_states_at_300_K_per_cm3": 4.1e+18, "distance_to_the_next_conduction_band_of_its_spin_eV": 0.41, "distance_to_the_conduction_bottom_of_the_other_spin_eV": 0.33, "hole_mass_mₑ": 5.1, "hole_masses_by_direction_mₑ": {"in the ab plane": 3.5, "along c": "over 50"}, "hole_density_of_states_mass_mₑ": 5.4, "effective_density_of_valence_states_at_300_K_per_cm3": 3.1e+20, "distance_to_the_next_valence_band_of_its_spin_eV": 0.0, "distance_to_the_valence_top_of_the_other_spin_eV": 0.35}, "structure": {"cell": {"a": 7.064, "c": 29.914}, "sites": [["Zn", "2a", 0, 0, 0], ["Zn", "4f", 0, 0.5, 0.0826], ["Ga", "4e", 0, 0, 0.3305], ["Cr", "8i", 0.2376, 0, 0.7932], ["Cr", "8i", 0.2478, 0, 0.126], ["Cr", "8i", 0.2503, 0, 0.4579], ["S", "8i", 0.2302, 0, 0.5381], ["S", "8i", 0.2302, 0, 0.8728], ["S", "8i", 0.2313, 0, 0.2046], ["S", "8i", 0.2645, 0, 0.3766], ["S", "8i", 0.268, 0, 0.7117], ["S", "8i", 0.2698, 0, 0.0446]], "relaxed_in": "r²SCAN", "starting_structure": "a guess, made by putting other elements into another crystal's structure, and relaxing or resizing it with learned potentials"}, "ground_state": {"method": "r²SCAN", "program": "dft", "energy_above_hull_meV_per_atom": 0, "magnetic_order": "ferrimagnetic", "kind_of_order_is_decided_in_this_method": false}, "notes_on_the_results": {"notes": ["Holes: 3.45 mₑ in the ab plane and 230 along c, with a harmonic mean of 5.14. Their density-of-states mass, that of one band with both spins which would hold as many carriers as all their valleys do, is 5.36 mₑ. At the edge's own wavevector, the next band of its spin lies 0.19 eV lower. Among the states within 0.1 eV of the edge, that vertical distance falls to zero. The other spin's edge lies about 0.35 eV lower.", "The gap of these bands, 0.89 eV, is well under HSE06's, 1.73, but HSE06 can overstate the gaps of such compounds, so either may be the nearer.", "The remaining notes are on the crystal's structure and ground state.", "The magnetic order is undecided, since the lowest states are too close to rank with confidence.", "The gap depends on the order: in r²SCAN and on the same k-points, another state, with opposed spins and no net moment, has a gap that is 0.44 eV wider.", "Without a U, the gap in r²SCAN of a compound with moments on an open d shell can be several times too narrow."]}, "run_times": {"this_property": ["r²SCAN single point with band energies, 9 runs (41 atoms, 64 k-points, spin-polarised): from 35 s (bands at 1 k-point) to 5.7 min (bands at 203 k-points) on 16 vCPUs (AMD EPYC), summing to 30 min.", "BoltzTraP2, band interpolation and Boltzmann transport (41 atoms, 17 bands, 287 irreducible k-points): 11 s on 4 vCPUs (Intel Xeon).", "Together these used 8.0 vCPU-hours."]}}